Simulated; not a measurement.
{"property": "how strain changes a point defect's energies", "host": "α-Al2O3", "formula": "Al2O3", "defect": "Zn on a site of Al paired with an interstitial Cu", "symbol": "Zn_Al–Cu_i", "method": "Plane-wave PAW DFT, in a supercell of 190 sites with one k-point away from Γ, Gaussian smearing of 0.01 eV and no symmetry, at 0 K and without vibrations, dispersion or spin–orbit coupling. Each charge starts from its own lowest site, structure and spin, which a search of many sites, rebonded shapes and random moves had found in r²SCAN and HSE06, without strain and with an older build. HSE06 relaxed the atoms to 0.005 eV/Å without strain, and to 0.01 at each strain of the series. DD-r²SCAN and r²SCAN each moved the atoms again, without strain. Each method has its own lattice and elastic constants, and its cutoff's middle is 510 eV in HSE06, 570 eV in DD-r²SCAN and 570 eV in r²SCAN. DD-r²SCAN is a dielectric-dependent global hybrid on r²SCAN, whose 32.2% of exact exchange is the inverse of r²SCAN's optical permittivity. G₀W₀ gives only the slope of the host's gap, on r²SCAN's orbitals and lattice and among 4×4×4 k-points. Each relaxed cell was searched for lower electronic states, with an open shell's net spin held. A strained one starts from the unstrained structure and magnetic order, so another form may come lower under strain. Dipoles come from the stress less the perfect supercell's, averaged over the defect's own symmetry. Charged formation energies have Kumagai and Oba's correction, with r²SCAN's static permittivity and its slope in the strain. Their dipoles take the band edge's own slope, in place of the program's estimated offset.", "known_error": "Against measurements, and as a share of their mean size, HSE06 missed the volumes of 12 dopants in Si, Ge, GaAs and diamond by 20% on average, the pressure shifts of 16 levels in Si, Ge, GaAs and InP by 19%, and the traceless dipoles of 6 defects in Si and diamond by 26%, with every clear sign right. Most of those levels' shifts are largely the band's own. No other host was checked, and so no oxide or nitride.", "definitions": "Strain and stress are positive in tension. The conventional cell's a lies along x and its b in the plane of x and y, and tensors are listed as xx, yy, zz, yz, xz and xy. The elastic dipole is minus the formation energy's slope in the strain, with the atoms' chemical potentials fixed. The relaxation volume is that energy's slope in the pressure, where 1 Å³ is 6.24 meV/GPa. It's the crystal's change of volume at a fixed number of sites. An atom's listed neighbours are only its nearest, and may leave out bonds that are over about a tenth longer. A charged defect's values depend on where its electrons go, and have the Fermi level tied to the valence band's top unless they name the conduction band. Where a strain splits either edge, dipoles and slopes take its mean, while the series takes the highest valence state and the lowest conduction one. Under biaxial strain the crystal is a film on the named plane with a free face, and under uniaxial stress a bar along the named direction with free sides, both by linear elasticity. Slopes are for the printed orientation under each equivalent plane or direction. The series takes at each sign the one that lowers the energy most, as if the defect could turn. Each charge is oriented and turned by itself, so the difference of two charges' printed slopes needn't be a level's. The values hold only for the printed form and its copies under the host's symmetry. Any form on an unlike site or along an unlike bond wasn't strained, though it can lie close in energy and have slopes of the other sign.", "notes": ["By the search it can also take the charge -2 and +2, at which it wasn't strained.", "All the methods share a supercell and k-point that needn't have the host's symmetry. Where an unpaired electron has nearly equal orbitals to choose from, that can pick one or turn the dipole."], "host_crystal": {"space_group": "R-3c", "a_b_c_Å": {"HSE06": [4.753, 4.753, 12.98], "DD-r²SCAN": [4.719, 4.719, 12.89], "r²SCAN": [4.759, 4.759, 12.996]}, "volume_per_atom_Å3": {"HSE06": 8.46, "DD-r²SCAN": 8.29, "r²SCAN": 8.5}, "bulk_modulus_GPa": {"HSE06": 258, "DD-r²SCAN": 277, "r²SCAN": 255}, "elastic_constants_in_HSE06_GPa": {"C11": 500, "C12": 166, "C13": 121, "C14": 21, "C24": -21, "C33": 503, "C44": 150, "C56": 21, "C66": 167}, "band_gap_eV": {"HSE06": 8.17, "DD-r²SCAN": 10.51, "r²SCAN": 7.15}, "gap_under_pressure_meV_per_GPa": {"HSE06": 51.3, "DD-r²SCAN": 50.2, "r²SCAN": 49.6, "G₀W₀": 56.8}, "dipole_to_add_per_unit_charge_for_the_conduction_band_in_HSE06_eV": [17.6, 17.6, 5.3, 0.0, 0.0, 0.0]}, "states": [{"charge": 1, "net_spin_μB": 1, "structure_in_HSE06": {"point_group_within_0.04_Å": "1", "in_words": "One Zn has 3 O at 1.93 to 1.96 Å, 3 O at 2.11 to 2.13 Å, 1 Cu at 2.18 Å and 1 Al at 2.44 Å, and lies 0.32 Å from a site of Al, which in the perfect crystal has 6 neighbours at a mean 1.91 Å. One Cu lies between the sites, with 6 O at 1.95 to 2.09 Å, 1 Zn at 2.18 Å and 1 Al at 2.27 Å. The largest moments, in μB, are 0.70 on Cu.", "nearest_atoms_Å": ["Zn 0.02 0.00 -1.09", "Cu -0.02 0.00 1.09", "O 0.81 -1.32 -2.26", "O 0.72 1.38 -2.25", "O -0.80 1.52 0.14", "O -1.56 -0.05 -2.24", "O 0.72 -1.41 2.23", "O -0.96 -1.43 0.14", "O 0.83 1.35 2.24", "O -1.71 0.07 2.33", "O 1.78 -0.10 0.07", "Al -0.05 0.00 3.37", "Al -0.02 0.00 -3.53"]}, "Bader_charges_and_volumes_in_HSE06": "Zn +1.33 e and 7.2 Å³; Cu +1.13 e and 7.1 Å³; the perfect host's Al +2.59 e and 3.1 Å³; the perfect host's O -1.72 e and 12.0 Å³", "elastic_dipole_eV": {"HSE06": [18.8, 14.1, 38.9, -0.3, -3.0, -0.2], "DD-r²SCAN": [18.3, 15.5, 40.5, 1.6, -1.6, 1.5], "r²SCAN": [18.3, 14.8, 38.2, 1.3, -2.3, 1.3]}, "relaxation_volume_Å3": {"HSE06": 15.2, "DD-r²SCAN": 14.6, "r²SCAN": 15.2}, "relaxation_volume_with_the_Fermi_level_at_the_conduction_band_Å3": {"HSE06": 23.4, "DD-r²SCAN": 22.7, "r²SCAN": 23.2}, "slopes_of_the_formation_energy": {"meV_per_%_of_biaxial_strain": {"(0 0 1)": {"HSE06": -142, "DD-r²SCAN": -143, "r²SCAN": -151}}, "meV_per_%_of_strain_under_uniaxial_stress": {"[1 0 0]": {"HSE06": -81, "DD-r²SCAN": -65, "r²SCAN": -74}, "[0 1 0]": {"HSE06": -31, "DD-r²SCAN": -24, "r²SCAN": -25}, "[1 1 0]": {"HSE06": -37, "DD-r²SCAN": -62, "r²SCAN": -61}}}}, {"charge": 0, "net_spin_μB": 0, "structure_in_HSE06": {"point_group_within_0.1_Å": "3", "in_words": "One Zn has 3 O at 1.89 Å and 1 Al at 2.62 Å, and lies 0.39 Å from a site of Al, which in the perfect crystal has 6 neighbours at a mean 1.91 Å. One Cu lies between the sites, with 6 O at 2.01 to 2.12 Å and 2 Al at 2.18 to 2.29 Å. The host's other largest moves are Al by 0.41 Å.", "nearest_atoms_Å": ["Zn 0.00 0.00 -2.40", "Cu 0.00 0.00 2.40", "O 1.82 0.13 -2.89", "O -0.80 -1.64 -2.89", "O -1.02 1.51 -2.89", "O -0.96 -1.48 1.43", "O 1.76 -0.09 1.43", "O -0.80 1.57 1.43", "O 0.77 -1.49 3.70", "O 0.91 1.41 3.70", "O -1.68 0.08 3.70", "Al 0.00 0.00 0.22", "Al 0.00 0.00 4.68"]}, "Bader_charges_and_volumes_in_HSE06": "Zn +1.36 e and 8.2 Å³; Cu +0.55 e and 8.4 Å³", "elastic_dipole_eV": {"HSE06": [25.1, 25.1, 27.0, 0.0, 0.0, 0.0], "DD-r²SCAN": [25.6, 25.6, 28.0, 0.0, 0.0, 0.0], "r²SCAN": [25.5, 25.5, 26.5, 0.0, 0.0, 0.0]}, "relaxation_volume_Å3": {"HSE06": 16.0, "DD-r²SCAN": 15.3, "r²SCAN": 16.2}, "slopes_of_the_formation_energy": {"meV_per_%_of_biaxial_strain": {"(0 0 1)": {"HSE06": -371, "DD-r²SCAN": -377, "r²SCAN": -385}}, "meV_per_%_of_strain_under_uniaxial_stress": {"[1 0 0], [0 1 0], [1 1 0]": {"HSE06": -130, "DD-r²SCAN": -133, "r²SCAN": -136}}}}], "levels": [{"transition": "(+1/0)", "above_the_valence_band_eV": {"HSE06": 3.21, "DD-r²SCAN": 4.58, "r²SCAN": 2.52}, "growth_of_its_distance_from_the_valence_band_meV_per_GPa": {"HSE06": 5, "DD-r²SCAN": 4, "r²SCAN": 6}, "growth_of_its_distance_from_the_conduction_band_meV_per_GPa": {"HSE06": 46, "DD-r²SCAN": 46, "r²SCAN": 43}}], "agreement_of_the_methods": "Each of the defect's volumes and slopes has 3 methods. Of the 11 that aren't close to zero, they agree on every sign, and their range is a median 6% of the largest size. They agree on the order of the charges' volumes.", "series_in_HSE06": {"hydrostatic_pressure": {"volume_change_%": [-1.5, 0.0, 1.5], "pressure_GPa": [3.99, 0.0, -3.74], "band_gap_eV": [8.369, 8.17, 7.973], "charge_+1": {"change_in_formation_energy_meV": [373, 0, -362], "the_same_at_the_conduction_band_meV": [572, 0, -559], "mean_distance_from_Zn_to_its_6_nearest_O_Å": [2.02, 2.031, 2.041], "mean_distance_from_Cu_to_its_6_nearest_O_Å": [1.994, 2.001, 2.009]}, "charge_0": {"change_in_formation_energy_meV": [391, 0, -383], "mean_distance_from_Zn_to_its_3_nearest_O_Å": [1.885, 1.892, 1.897], "mean_distance_from_Cu_to_its_6_nearest_O_Å": [2.055, 2.065, 2.076]}, "(+1/0)_above_the_valence_band_eV": [3.225, 3.186]}, "biaxial_strain_on_(0 0 1)": {"strain_%": [-2.0, -1.0, 0.0, 1.0, 2.0], "stress_GPa": [-13.01, -6.29, 0.0, 5.88, 11.37], "volume_change_per_unit_strain": 1.52, "band_gap_eV": [8.594, 8.408, 8.17, 7.843, 7.519], "rise_of_the_valence_top_beyond_its_mean_slope_meV": [222, 88, 0, -2, -6], "charge_+1": {"change_in_formation_energy_meV": [526, 235, 0, -139, -273], "the_same_at_the_conduction_band_meV": [950, 473, 0, -466, -924], "mean_distance_from_Zn_to_its_6_nearest_O_Å": [2.011, 2.02, 2.031, 2.041, 2.052], "mean_distance_from_Cu_to_its_6_nearest_O_Å": [1.981, 1.991, 2.001, 2.011, 2.022]}, "charge_0": {"change_in_formation_energy_meV": [746, 372, 0, -371, -742], "mean_distance_from_Zn_to_its_3_nearest_O_Å": [1.88, 1.887, 1.892, 1.897, 1.9], "mean_distance_from_Cu_to_its_6_nearest_O_Å": [2.04, 2.052, 2.065, 2.08, 2.097]}}, "uniaxial_stress_along_[1 0 0]_unless_another_is_named": {"strain_%": [-1.0, 0.0, 1.0], "stress_GPa": [-4.3, 0.0, 4.23], "volume_change_per_unit_strain": 0.53, "band_gap_eV": [8.242, 8.17, 8.053], "rise_of_the_valence_top_beyond_its_mean_slope_meV": [40, 0, 0], "charge_+1": {"direction": ["[0 1 0]", null, "[1 0 0]"], "change_in_formation_energy_meV": [70, 0, -81], "the_same_at_the_conduction_band_meV": [142, 0, -198], "mean_distance_from_Zn_to_its_6_nearest_O_Å": [2.027, 2.031, 2.034], "mean_distance_from_Cu_to_its_6_nearest_O_Å": [1.998, 2.001, 2.005]}, "charge_0": {"change_in_formation_energy_meV": [128, 0, -134], "mean_distance_from_Zn_to_its_3_nearest_O_Å": [1.89, 1.892, 1.893], "mean_distance_from_Cu_to_its_6_nearest_O_Å": [2.061, 2.065, 2.071]}}}, "run_times": ["HSE06 relaxation and search for lower states of the perfect supercell, in the DFT code (190 atoms): 35 s on one H200.", "HSE06 relaxation and search for lower states, in the DFT code, 2 runs (191 atoms): 28 to 40 s each on one H100.", "HSE06 relaxations and searches for lower states under strain of the perfect supercell, in the DFT code (190 atoms): 43 s on one H100.", "HSE06 relaxations and searches for lower states under strain of the perfect supercell, in the DFT code, 3 runs (190 atoms): 38 to 74 s each on one H200.", "HSE06 relaxations and searches for lower states under strain, in the DFT code, 2 runs (191 atoms): 169 to 231 s each on one H100.", "DD-r²SCAN relaxation and search for lower states of the perfect supercell, in the DFT code (190 atoms): 36 s on one H200.", "DD-r²SCAN relaxation and search for lower states, in the DFT code, 2 runs (191 atoms): 48 to 70 s each on one H100.", "r²SCAN relaxation and search for lower states of the perfect supercell, in the DFT code (190 atoms): 118 s on 8 vCPUs (AMD EPYC).", "r²SCAN relaxation and search for lower states, in the DFT code, 2 runs (191 atoms): 222 to 385 s each on 8 vCPUs (AMD EPYC 9755)."]}